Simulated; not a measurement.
{"formula": "MnTaS4", "space_group": "Pmn2_1", "property": "orbital make-up of the electronic states", "method": {"name": "r²SCAN+rVV10, with Löwdin's projections of the states", "program": "our DFT code", "known_error": "In our tests on 61 crystals, our DFT code and VASP agreed within 0.05 eV on a centre and 1 point on a share nine times in ten, but another choice of orbitals often changes a share by 10 to 60% of itself, and typically moves a centre by 0.1 eV, or by 0.3 for an early metal's d and 0.7 for a metal's p."}, "notes": ["Our DFT code projects the states on free atoms' orbitals, made orthogonal by Löwdin's method, and our own script averages over energy, so counts and shares are approximate.", "A shell's centre is the mean energy of the middle 80% of its filled states, over all its element's atoms, and its marks are the means around their 10% and 90% points. Its count includes its share of the bonds, so a formally empty shell has one too.", "Energies are from the Fermi level, and states are counted down to −12 eV, or −17 for Ta 5d and S 3p. A shell may have gaps between its marks, so its centre is a mean and needn't be a level. Weight in a distant band can pull a mark far out, and the centre too.", "Densities of states are of both spins, and are converged to about 5%, except beside narrow peaks and in dips. Those at the Fermi level are averaged over about 0.1 eV, so beside a steep edge they take in its tail.", "The rest of the states lies in shells that aren't named, such as most elements' outer s, or in no orbital, as between the atoms. Most metals' empty p shells aren't projected on, so their neighbours' counts and shares take in part of that weight.", "These states are calculated without spin–orbit coupling, which would split Ta 5d.", "The remaining notes are on the crystal's structure and ground state.", "Without a U, r²SCAN+rVV10 can turn an insulating sulfide or selenide with moments into a metal, as r²SCAN did GaV₄S₈ in our tests, though most such metals had no gap in HSE06 either.", "r²SCAN+rVV10 can give a metal moments that are too large, or that the real one lacks, and can choose the wrong order."], "caution": "The crystal's structure or ground state is in some doubt; see the notes after the results.", "structure": {"cell": {"a": 3.366, "b": 11.644, "c": 11.723}, "sites": [["Mn", "2a", 0, 0.0382, 0], ["Mn", "2a", 0, 0.2115, 0.4984], ["Ta", "2a", 0, 0.5316, 0.9969], ["Ta", "2a", 0, 0.7072, 0.5012], ["S", "2a", 0, 0.0448, 0.3891], ["S", "2a", 0, 0.1998, 0.8784], ["S", "2a", 0, 0.3715, 0.1331], ["S", "2a", 0, 0.374, 0.6192], ["S", "2a", 0, 0.5464, 0.3655], ["S", "2a", 0, 0.7097, 0.8818], ["S", "2a", 0, 0.8714, 0.1095], ["S", "2a", 0, 0.884, 0.6175]], "relaxed_in": "r²SCAN+rVV10", "starting_structure": "a guess, made by putting other elements into another crystal's structure, and relaxing or resizing it with learned potentials"}, "values": {"filled_shells": {"Mn 3d": {"electrons_per_atom": 5.3, "centre_eV": -3.96, "lower_mark_eV": -5.6, "upper_mark_eV": -2.2}, "Ta 5d": {"electrons_per_atom": 3.7, "centre_eV": null, "lower_mark_eV": null, "upper_mark_eV": -0.5}, "S 3p": {"electrons_per_atom": 4.5, "centre_eV": -3.77, "lower_mark_eV": -5.9, "upper_mark_eV": -1.7}}, "states_at_the_fermi_level_per_eV_per_atom": 0.31, "mean_states_per_eV_per_atom_in_ranges_from_the_fermi_level": {"−1.5 to 0 eV": 0.24, "−0.3 to 0 eV": 0.35, "0 to 0.3 eV": 0.36, "0 to 1.5 eV": 0.68}, "shares_at_the_fermi_level_percent": {"Ta 5d": 51, "S 3p": 29, "Mn 3d": 14, "the rest": 5}, "states_at_the_fermi_level_per_eV_per_atom_of_its_element": {"Mn 3d": 0.26, "Ta 5d": 0.95, "S 3p": 0.13}}, "ground_state": {"method": "r²SCAN+rVV10", "program": "our DFT code", "energy_above_hull_meV_per_atom": 32, "magnetic_order": "ferromagnetic", "kind_of_order_is_decided_in_this_method": false}, "notes_on_the_results": {"notes": ["Part of Ta 5d lies far down, among the s bands, which pull its lower mark down to −10.7 eV, and can pull its centre too, which comes out at −4.20 eV, so neither is given as a value.", "Within 1.5 eV of the Fermi level the density of states, per eV and atom and averaged over about 0.1 eV, is highest (0.93) at +1.30 eV. Within 1.5 eV of the Fermi level it is lowest (0.081) at −0.65 eV.", "The remaining notes are on the crystal's structure and ground state.", "The magnetic order is undecided, since the lowest states are too close to rank with confidence."]}, "run_times": {"this_property": ["Our DFT code, r²SCAN+rVV10 single point with density of states (24 atoms, 99 k-points, 720-point k-mesh for the density of states, spin-polarised): 5.0 min on 16 vCPUs (AMD EPYC)."]}}